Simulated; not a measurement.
{"series": "Wet etching by H₂O₂ with HF, as an oxidant, with 3 further water molecules: Si–H on cages cut from silicon", "what_changes": "the site", "about": "These values are gathered from the members' own records, and the series may have further members that aren't given here. A pair of members is compared in the methods that have both. The methods disagree on it if two put it in opposite orders, each by more than any stated margin, and it's otherwise too close to tell if one is within that margin. Signs are counted likewise. A percentage is null where the mean size is within the margin. Agreement between methods doesn't show that they're right.", "quantities": [{"quantity": "the free-energy barrier at 25 °C, in kJ/mol, as the largest rise from the separate reactants, their complex or an intermediate", "methods_and_checks": ["Each cluster is a free molecule, whose name gives the bond that breaks after a dash, or as atoms 1 and 2 of its SMILES, and one step's rate isn't a film's etch rate. The functionals' values are def2-TZVPD single points by PySCF 2.15.1, in SMD water unless another continuum is named, on B3LYP-D4's structures, which a learned potential proposed, and with B3LYP-D4's vibrations. Any CCSD(T) is Psi4 1.11's DLPNO, with MP2's correction to the basis limit and ωB97M-V's solvation. The separate reactants are the cluster alone, and the etchant with its waters, each at 1 mol/L but for water, which is pure. Every method's barrier is along the path whose top is the lowest found by ωB97M-V, though it may start from a minimum beside that path, and every method's highest free energy is on that same path, which needn't be the lowest by the other methods. These calculations missed their check against measurements. ωB97M-V's barriers are 13 kJ/mol (17%) off on average for molecules in water, and order 49 of 53 clearly different pairs rightly, but its differences are about as far off as the measured ones are large. Against films' etch rates it's 27 kJ/mol (30%) off for Si, Ge and their compounds, and 44 (54%) too low for metals' oxides. It orders only 24 of 35 clear pairs of films rightly, and wrongly makes nitride faster than silica in dilute HF, and Ge slower than Si in H₂O₂.", "In our oxidations by peroxides, ωB97M-V is on average 14 kJ/mol (about 12% of the barrier) above CCSD(T) at 100 highest saddles whose O–O is over 1.7 Å, by up to 49, but on average level with it at 292 shorter ones. So a barrier with a long O–O is probably too high, and its choice between two mechanisms with unlike O–O lengths is unreliable.", "The products' complex is the lowest oxidised form that was found, which may lie further steps beyond the last saddle.", "The etchant's parts start together, and the cost of bringing them together from a dilute bath is left out."], "members": [{"member": "Si–H at a corner of a ten-atom cage cut from silicon and capped with H, as on a (111) face", "note": "Oxidation in one step. Its zero leaves out the coming together of HF and H₂O₂ from a dilute bath, whose free energy is +10 kJ/mol by ωB97M-V at 1 mol/L, from three waters round each.", "ωB97M-V": 144.7, "PBE0-D3(BJ)": 131.4, "r²SCAN-D4": 103.0, "LC-ωPBE-D3(BJ)": 166.7, "ωB97M-V in C-PCM": 150.2}, {"member": "SiH–H on an edge of a ten-atom cage cut from silicon and capped with H, as on a (100) face", "note": "Oxidation in one step. Its zero leaves out the coming together of HF and H₂O₂ from a dilute bath, whose free energy is +10 kJ/mol by ωB97M-V at 1 mol/L, from three waters round each.", "ωB97M-V": 138.1, "PBE0-D3(BJ)": 122.6, "r²SCAN-D4": 93.4, "LC-ωPBE-D3(BJ)": 157.1, "ωB97M-V in C-PCM": 146.9}, {"member": "Si(OH)–H on an edge of a ten-atom cage cut from silicon and capped with H, as on a (100) face", "note": "Oxidation in several steps. Its zero leaves out the coming together of HF and H₂O₂ from a dilute bath, whose free energy is +10 kJ/mol by ωB97M-V at 1 mol/L, from three waters round each.", "ωB97M-V": 106.6, "PBE0-D3(BJ)": 86.2, "r²SCAN-D4": 63.7, "LC-ωPBE-D3(BJ)": 115.4, "ωB97M-V in C-PCM": 114.2}, {"member": "Si–H on the dimer of a nine-atom cage cut from Si(100) and capped with H", "note": "Oxidation in one step. Its zero leaves out the coming together of HF and H₂O₂ from a dilute bath, whose free energy is +10 kJ/mol by ωB97M-V at 1 mol/L, from three waters round each.", "ωB97M-V": 138.9, "PBE0-D3(BJ)": 125.2, "r²SCAN-D4": 97.2, "LC-ωPBE-D3(BJ)": 158.8, "ωB97M-V in C-PCM": 145.4}], "agreement": {"margin": 4.0, "all methods": {"on_each_member's_sign": {"agree": 4, "disagree": 0}, "on_each_pair's_order": {"agree": 4, "disagree": 0, "too_close_to_tell": 2}}, "PBE0-D3(BJ) against ωB97M-V": {"on_each_member's_sign": {"agree": 4, "disagree": 0}, "on_each_pair's_order": {"agree": 5, "disagree": 0, "too_close_to_tell": 1}, "mean_difference": -15.7, "mean_absolute_difference_as_percent_of_the_mean_size": 11.9, "mean_absolute_difference_in_changes_between_members_as_percent_of_their_mean_size": 20.1}, "r²SCAN-D4 against ωB97M-V": {"on_each_member's_sign": {"agree": 4, "disagree": 0}, "on_each_pair's_order": {"agree": 5, "disagree": 0, "too_close_to_tell": 1}, "mean_difference": -42.7, "mean_absolute_difference_as_percent_of_the_mean_size": 32.4, "mean_absolute_difference_in_changes_between_members_as_percent_of_their_mean_size": 8.9}, "LC-ωPBE-D3(BJ) against ωB97M-V": {"on_each_member's_sign": {"agree": 4, "disagree": 0}, "on_each_pair's_order": {"agree": 5, "disagree": 0, "too_close_to_tell": 1}, "mean_difference": 17.4, "mean_absolute_difference_as_percent_of_the_mean_size": 13.2, "mean_absolute_difference_in_changes_between_members_as_percent_of_their_mean_size": 35.2}, "ωB97M-V in C-PCM against ωB97M-V": {"on_each_member's_sign": {"agree": 4, "disagree": 0}, "on_each_pair's_order": {"agree": 4, "disagree": 0, "too_close_to_tell": 2}, "mean_difference": 7.1, "mean_absolute_difference_as_percent_of_the_mean_size": 5.4, "mean_absolute_difference_in_changes_between_members_as_percent_of_their_mean_size": 9.6}}}, {"quantity": "the path's highest free energy above the separate reactants at 25 °C, in kJ/mol", "methods_and_checks": ["Each cluster is a free molecule, whose name gives the bond that breaks after a dash, or as atoms 1 and 2 of its SMILES, and one step's rate isn't a film's etch rate. The functionals' values are def2-TZVPD single points by PySCF 2.15.1, in SMD water unless another continuum is named, on B3LYP-D4's structures, which a learned potential proposed, and with B3LYP-D4's vibrations. Any CCSD(T) is Psi4 1.11's DLPNO, with MP2's correction to the basis limit and ωB97M-V's solvation. The separate reactants are the cluster alone, and the etchant with its waters, each at 1 mol/L but for water, which is pure. Every method's barrier is along the path whose top is the lowest found by ωB97M-V, though it may start from a minimum beside that path, and every method's highest free energy is on that same path, which needn't be the lowest by the other methods. These calculations missed their check against measurements. ωB97M-V's barriers are 13 kJ/mol (17%) off on average for molecules in water, and order 49 of 53 clearly different pairs rightly, but its differences are about as far off as the measured ones are large. Against films' etch rates it's 27 kJ/mol (30%) off for Si, Ge and their compounds, and 44 (54%) too low for metals' oxides. It orders only 24 of 35 clear pairs of films rightly, and wrongly makes nitride faster than silica in dilute HF, and Ge slower than Si in H₂O₂.", "In our oxidations by peroxides, ωB97M-V is on average 14 kJ/mol (about 12% of the barrier) above CCSD(T) at 100 highest saddles whose O–O is over 1.7 Å, by up to 49, but on average level with it at 292 shorter ones. So a barrier with a long O–O is probably too high, and its choice between two mechanisms with unlike O–O lengths is unreliable.", "The products' complex is the lowest oxidised form that was found, which may lie further steps beyond the last saddle.", "The etchant's parts start together, and the cost of bringing them together from a dilute bath is left out."], "members": [{"member": "Si–H at a corner of a ten-atom cage cut from silicon and capped with H, as on a (111) face", "ωB97M-V": 144.7, "PBE0-D3(BJ)": 131.4, "r²SCAN-D4": 103.0, "LC-ωPBE-D3(BJ)": 166.7, "ωB97M-V in C-PCM": 150.2}, {"member": "SiH–H on an edge of a ten-atom cage cut from silicon and capped with H, as on a (100) face", "ωB97M-V": 138.1, "PBE0-D3(BJ)": 122.6, "r²SCAN-D4": 93.4, "LC-ωPBE-D3(BJ)": 157.1, "ωB97M-V in C-PCM": 146.9}, {"member": "Si(OH)–H on an edge of a ten-atom cage cut from silicon and capped with H, as on a (100) face", "ωB97M-V": 106.6, "PBE0-D3(BJ)": 86.2, "r²SCAN-D4": 63.7, "LC-ωPBE-D3(BJ)": 115.4, "ωB97M-V in C-PCM": 114.2}, {"member": "Si–H on the dimer of a nine-atom cage cut from Si(100) and capped with H", "ωB97M-V": 138.9, "PBE0-D3(BJ)": 125.2, "r²SCAN-D4": 97.2, "LC-ωPBE-D3(BJ)": 158.8, "ωB97M-V in C-PCM": 145.4}], "agreement": {"margin": 4.0, "all methods": {"on_each_member's_sign": {"agree": 4, "disagree": 0}, "on_each_pair's_order": {"agree": 4, "disagree": 0, "too_close_to_tell": 2}}, "PBE0-D3(BJ) against ωB97M-V": {"on_each_member's_sign": {"agree": 4, "disagree": 0}, "on_each_pair's_order": {"agree": 5, "disagree": 0, "too_close_to_tell": 1}, "mean_difference": -15.7, "mean_absolute_difference_as_percent_of_the_mean_size": 11.9, "mean_absolute_difference_in_changes_between_members_as_percent_of_their_mean_size": 20.1}, "r²SCAN-D4 against ωB97M-V": {"on_each_member's_sign": {"agree": 4, "disagree": 0}, "on_each_pair's_order": {"agree": 5, "disagree": 0, "too_close_to_tell": 1}, "mean_difference": -42.7, "mean_absolute_difference_as_percent_of_the_mean_size": 32.4, "mean_absolute_difference_in_changes_between_members_as_percent_of_their_mean_size": 8.9}, "LC-ωPBE-D3(BJ) against ωB97M-V": {"on_each_member's_sign": {"agree": 4, "disagree": 0}, "on_each_pair's_order": {"agree": 5, "disagree": 0, "too_close_to_tell": 1}, "mean_difference": 17.4, "mean_absolute_difference_as_percent_of_the_mean_size": 13.2, "mean_absolute_difference_in_changes_between_members_as_percent_of_their_mean_size": 35.2}, "ωB97M-V in C-PCM against ωB97M-V": {"on_each_member's_sign": {"agree": 4, "disagree": 0}, "on_each_pair's_order": {"agree": 4, "disagree": 0, "too_close_to_tell": 2}, "mean_difference": 7.1, "mean_absolute_difference_as_percent_of_the_mean_size": 5.4, "mean_absolute_difference_in_changes_between_members_as_percent_of_their_mean_size": 9.6}}}]}